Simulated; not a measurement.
{"series": "Solutes and the host's own atoms diffusing along the coincidence interface of Rh(111) with N-terminated WC-type TaN(0001)", "what_changes": "the moving element", "about": "These values are gathered from the members' own records, and the series may have further members that aren't given here. A pair of members is compared in the methods that have both. The methods disagree on it if two put it in opposite orders, each by more than any stated margin, and it's otherwise too close to tell if one is within that margin. Signs are counted likewise. A percentage is null where the mean size is within the margin. Agreement between methods doesn't show that they're right.", "quantities": [{"quantity": "activation energy in the easiest direction, in eV", "methods_and_checks": ["r²SCAN forms and saddles in the DFT code, from a learned potential's search, with the other methods as single points on those structures, scaled to their own lattices. They're at 0 K, with one defect in a small periodic cell. Each activation energy counts from the lowest state in its own cell, so an interface that binds the mover can have a higher one than the crystal and still carry more. H, B, C, N and O were made to travel only as interstitials. Guests weren't tried inside the liner or cap. This sort missed its lab check, of activation energies along wires' interfaces. Differences between liners or caps were off by 0.39 eV, or 128% of their measured size. Real liners and caps are often amorphous, and ours are crystals."], "members": [{"member": "H", "r²SCAN": 0.45, "PBEsol": 0.41, "RPBE": 0.5}, {"member": "B", "r²SCAN": 1.55, "PBEsol": 1.75, "RPBE": 1.54}, {"member": "C", "r²SCAN": 1.36, "PBEsol": 1.47, "RPBE": 1.42}, {"member": "N", "r²SCAN": 1.51, "PBEsol": 1.52, "RPBE": 1.51}, {"member": "O", "r²SCAN": 2.27, "PBEsol": 2.45, "RPBE": 2.25}, {"member": "F", "note": "For F as an interstitial, at the interface: its lowest form also has Rh of the clean cell over 0.7 Å from any site, as when the guest pushes an atom aside or takes its place, or the other material flexes. For F as an interstitial, at the interface: it probably lies lower just beyond the searched zone, so it may not stay at the interface.", "r²SCAN": 1.98, "PBEsol": 2.52, "RPBE": 1.7}, {"member": "Si", "r²SCAN": 1.89, "PBEsol": 2.1, "RPBE": 1.76}, {"member": "P", "r²SCAN": 1.32, "PBEsol": 1.69, "RPBE": 1.04}, {"member": "S", "r²SCAN": 1.55, "PBEsol": 2.08, "RPBE": 1.3}, {"member": "Cl", "r²SCAN": 2.0, "PBEsol": 2.45, "RPBE": 1.7}, {"member": "Rh's own atoms", "r²SCAN": 1.84, "PBEsol": 2.33, "RPBE": 1.5}], "agreement": {"margin": 0.05, "all methods": {"on_each_member's_sign": {"agree": 11, "disagree": 0}, "on_each_pair's_order": {"agree": 39, "disagree": 9, "too_close_to_tell": 7}}, "PBEsol against r²SCAN": {"on_each_member's_sign": {"agree": 11, "disagree": 0}, "on_each_pair's_order": {"agree": 44, "disagree": 2, "too_close_to_tell": 9}, "mean_difference": 0.277, "mean_absolute_difference_as_percent_of_the_mean_size": 17.7, "mean_absolute_difference_in_changes_between_members_as_percent_of_their_mean_size": 46.4}, "RPBE against r²SCAN": {"on_each_member's_sign": {"agree": 11, "disagree": 0}, "on_each_pair's_order": {"agree": 44, "disagree": 3, "too_close_to_tell": 8}, "mean_difference": -0.136, "mean_absolute_difference_as_percent_of_the_mean_size": 9.7, "mean_absolute_difference_in_changes_between_members_as_percent_of_their_mean_size": 34.0}}}, {"quantity": "segregation energy of the lowest state, in eV (negative where it's bound)", "methods_and_checks": ["r²SCAN forms and saddles in the DFT code, from a learned potential's search, with the other methods as single points on those structures, scaled to their own lattices. They're at 0 K, with one defect in a small periodic cell. Each activation energy counts from the lowest state in its own cell, so an interface that binds the mover can have a higher one than the crystal and still carry more. H, B, C, N and O were made to travel only as interstitials. Guests weren't tried inside the liner or cap. This sort missed its lab check, of activation energies along wires' interfaces. Differences between liners or caps were off by 0.39 eV, or 128% of their measured size. Real liners and caps are often amorphous, and ours are crystals."], "members": [{"member": "H", "r²SCAN": -0.19, "PBEsol": -0.04, "RPBE": -0.26}, {"member": "B", "r²SCAN": -0.24, "PBEsol": -0.27, "RPBE": -0.3}, {"member": "C", "r²SCAN": -0.28, "PBEsol": -0.18, "RPBE": -0.37}, {"member": "N", "r²SCAN": -0.62, "PBEsol": -0.46, "RPBE": -0.74}, {"member": "O", "r²SCAN": -1.37, "PBEsol": -1.46, "RPBE": -1.51}, {"member": "F", "note": "For F as an interstitial, at the interface: its lowest form also has Rh of the clean cell over 0.7 Å from any site, as when the guest pushes an atom aside or takes its place, or the other material flexes. For F as an interstitial, at the interface: it probably lies lower just beyond the searched zone, so it may not stay at the interface.", "r²SCAN": -1.9, "PBEsol": -1.82, "RPBE": -2.02}, {"member": "Si", "r²SCAN": -0.28, "PBEsol": -0.39, "RPBE": -0.3}, {"member": "P", "r²SCAN": -0.93, "PBEsol": -0.59, "RPBE": -1.13}, {"member": "S", "r²SCAN": -1.3, "PBEsol": -1.24, "RPBE": -1.44}, {"member": "Cl", "r²SCAN": -1.73, "PBEsol": -1.56, "RPBE": -1.83}], "agreement": {"margin": 0.05, "all methods": {"on_each_member's_sign": {"agree": 9, "disagree": 0, "too_close_to_tell": 1}, "on_each_pair's_order": {"agree": 40, "disagree": 2, "too_close_to_tell": 3}}, "PBEsol against r²SCAN": {"on_each_member's_sign": {"agree": 9, "disagree": 0, "too_close_to_tell": 1}, "on_each_pair's_order": {"agree": 41, "disagree": 0, "too_close_to_tell": 4}, "mean_difference": 0.083, "mean_absolute_difference_as_percent_of_the_mean_size": 14.6, "mean_absolute_difference_in_changes_between_members_as_percent_of_their_mean_size": 20.5}, "RPBE against r²SCAN": {"on_each_member's_sign": {"agree": 10, "disagree": 0}, "on_each_pair's_order": {"agree": 40, "disagree": 0, "too_close_to_tell": 5}, "mean_difference": -0.106, "mean_absolute_difference_as_percent_of_the_mean_size": 12.0, "mean_absolute_difference_in_changes_between_members_as_percent_of_their_mean_size": 7.6}}}, {"quantity": "activation energy in the easiest direction less the perfect crystal's, in eV", "methods_and_checks": ["r²SCAN forms and saddles in the DFT code, from a learned potential's search, with the other methods as single points on those structures, scaled to their own lattices. They're at 0 K, with one defect in a small periodic cell. Each activation energy counts from the lowest state in its own cell, so an interface that binds the mover can have a higher one than the crystal and still carry more. H, B, C, N and O were made to travel only as interstitials. Guests weren't tried inside the liner or cap. This sort missed its lab check, of activation energies along wires' interfaces. Differences between liners or caps were off by 0.39 eV, or 128% of their measured size. Real liners and caps are often amorphous, and ours are crystals."], "members": [{"member": "H", "r²SCAN": 0.07, "PBEsol": -0.08, "RPBE": 0.13}, {"member": "B", "r²SCAN": -0.62, "PBEsol": -0.56, "RPBE": -0.5}, {"member": "C", "r²SCAN": -0.25, "PBEsol": -0.35, "RPBE": -0.12}, {"member": "N", "r²SCAN": 0.28, "PBEsol": 0.12, "RPBE": 0.38}, {"member": "O", "r²SCAN": 0.75, "PBEsol": 0.97, "RPBE": 0.92}, {"member": "F", "note": "For F as an interstitial, at the interface: its lowest form also has Rh of the clean cell over 0.7 Å from any site, as when the guest pushes an atom aside or takes its place, or the other material flexes. For F as an interstitial, at the interface: it probably lies lower just beyond the searched zone, so it may not stay at the interface.", "r²SCAN": -0.48, "PBEsol": 0.05, "RPBE": -0.62}, {"member": "Si", "r²SCAN": -0.96, "PBEsol": -1.14, "RPBE": -0.86}, {"member": "P", "r²SCAN": -0.75, "PBEsol": -0.82, "RPBE": -0.85}, {"member": "S", "r²SCAN": -0.62, "PBEsol": -0.42, "RPBE": -0.77}, {"member": "Cl", "r²SCAN": -0.73, "PBEsol": -0.73, "RPBE": -0.9}, {"member": "Rh's own atoms", "r²SCAN": -1.86, "PBEsol": -1.75, "RPBE": -1.94}], "agreement": {"margin": 0.05, "all methods": {"on_each_member's_sign": {"agree": 9, "disagree": 1, "too_close_to_tell": 1}, "on_each_pair's_order": {"agree": 48, "disagree": 4, "too_close_to_tell": 3}}, "PBEsol against r²SCAN": {"on_each_member's_sign": {"agree": 9, "disagree": 1, "too_close_to_tell": 1}, "on_each_pair's_order": {"agree": 51, "disagree": 2, "too_close_to_tell": 2}, "mean_difference": 0.0418, "mean_absolute_difference_as_percent_of_the_mean_size": 24.2, "mean_absolute_difference_in_changes_between_members_as_percent_of_their_mean_size": 30.9}, "RPBE against r²SCAN": {"on_each_member's_sign": {"agree": 11, "disagree": 0}, "on_each_pair's_order": {"agree": 50, "disagree": 1, "too_close_to_tell": 4}, "mean_difference": 0.00364, "mean_absolute_difference_as_percent_of_the_mean_size": 17.9, "mean_absolute_difference_in_changes_between_members_as_percent_of_their_mean_size": 19.4}}}, {"quantity": "activation energy of that mover's dilute flux in the easiest direction less the perfect crystal's, in eV (with the segregation energy counted)", "methods_and_checks": ["r²SCAN forms and saddles in the DFT code, from a learned potential's search, with the other methods as single points on those structures, scaled to their own lattices. They're at 0 K, with one defect in a small periodic cell. Each activation energy counts from the lowest state in its own cell, so an interface that binds the mover can have a higher one than the crystal and still carry more. H, B, C, N and O were made to travel only as interstitials. Guests weren't tried inside the liner or cap. This sort missed its lab check, of activation energies along wires' interfaces. Differences between liners or caps were off by 0.39 eV, or 128% of their measured size. Real liners and caps are often amorphous, and ours are crystals."], "members": [{"member": "H", "r²SCAN": -0.12, "PBEsol": -0.12, "RPBE": -0.12}, {"member": "B", "r²SCAN": -0.86, "PBEsol": -0.84, "RPBE": -0.8}, {"member": "C", "r²SCAN": -0.53, "PBEsol": -0.53, "RPBE": -0.49}, {"member": "N", "r²SCAN": -0.35, "PBEsol": -0.34, "RPBE": -0.36}, {"member": "O", "r²SCAN": -0.62, "PBEsol": -0.49, "RPBE": -0.59}, {"member": "F", "note": "For F as an interstitial, at the interface: its lowest form also has Rh of the clean cell over 0.7 Å from any site, as when the guest pushes an atom aside or takes its place, or the other material flexes. For F as an interstitial, at the interface: it probably lies lower just beyond the searched zone, so it may not stay at the interface.", "r²SCAN": -2.38, "PBEsol": -1.76, "RPBE": -2.65}, {"member": "Si", "r²SCAN": -1.24, "PBEsol": -1.53, "RPBE": -1.16}, {"member": "P", "r²SCAN": -1.69, "PBEsol": -1.42, "RPBE": -1.99}, {"member": "S", "r²SCAN": -1.92, "PBEsol": -1.66, "RPBE": -2.22}, {"member": "Cl", "r²SCAN": -2.46, "PBEsol": -2.29, "RPBE": -2.73}], "agreement": {"margin": 0.05, "all methods": {"on_each_member's_sign": {"agree": 10, "disagree": 0}, "on_each_pair's_order": {"agree": 43, "disagree": 1, "too_close_to_tell": 1}}, "PBEsol against r²SCAN": {"on_each_member's_sign": {"agree": 10, "disagree": 0}, "on_each_pair's_order": {"agree": 43, "disagree": 1, "too_close_to_tell": 1}, "mean_difference": 0.119, "mean_absolute_difference_as_percent_of_the_mean_size": 14.5, "mean_absolute_difference_in_changes_between_members_as_percent_of_their_mean_size": 26.1}, "RPBE against r²SCAN": {"on_each_member's_sign": {"agree": 10, "disagree": 0}, "on_each_pair's_order": {"agree": 45, "disagree": 0}, "mean_difference": -0.094, "mean_absolute_difference_as_percent_of_the_mean_size": 11.2, "mean_absolute_difference_in_changes_between_members_as_percent_of_their_mean_size": 18.3}}}]}